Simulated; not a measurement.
{"property": "how strain changes a point defect's energies", "host": "silicon", "formula": "Si", "defect": "Bi on a site of Si paired with S on a site of Si", "symbol": "Bi_Si–S_Si", "method": "Plane-wave PAW DFT, in a supercell of 256 sites with one k-point away from Γ, Gaussian smearing of 0.01 eV and no symmetry, at 0 K and without vibrations, dispersion or spin–orbit coupling. Each charge starts from its own lowest site, structure and spin, which a search of many sites, rebonded shapes and random moves had found in r²SCAN and HSE06, without strain and with an older build. HSE06 relaxed the atoms to 0.005 eV/Å without strain, and to 0.01 at each strain of the series. DD-r²SCAN and r²SCAN each moved the atoms again, without strain. Each method has its own lattice and elastic constants, and its cutoff's middle is 390 eV in HSE06, 450 eV in DD-r²SCAN and 450 eV in r²SCAN. DD-r²SCAN is a dielectric-dependent global hybrid on r²SCAN, whose 8.5% of exact exchange is the inverse of r²SCAN's optical permittivity. G₀W₀ gives only the slope of the host's gap, on r²SCAN's orbitals and lattice and among 6×6×6 k-points, and warned that its gap or screening isn't converged. Each relaxed cell was searched for lower electronic states, with an open shell's net spin held. A strained one starts from the unstrained structure and magnetic order, so another form may come lower under strain. Dipoles come from the stress less the perfect supercell's, averaged over the defect's own symmetry. Charged formation energies have Kumagai and Oba's correction, with r²SCAN's static permittivity and its slope in the strain. Their dipoles take the band edge's own slope, in place of the program's estimated offset.", "known_error": "Against measurements, and as a share of their mean size, HSE06 missed the volumes of 12 dopants in Si, Ge, GaAs and diamond by 20% on average, the pressure shifts of 16 levels in Si, Ge, GaAs and InP by 19%, and the traceless dipoles of 6 defects in Si and diamond by 26%, with every clear sign right. Most of those levels' shifts are largely the band's own. No other host was checked, and so no oxide or nitride.", "definitions": "Strain and stress are positive in tension. The conventional cell's a lies along x and its b in the plane of x and y, and tensors are listed as xx, yy, zz, yz, xz and xy. The elastic dipole is minus the formation energy's slope in the strain, with the atoms' chemical potentials fixed. The relaxation volume is that energy's slope in the pressure, where 1 Å³ is 6.24 meV/GPa. It's the crystal's change of volume at a fixed number of sites. An atom's listed neighbours are only its nearest, and may leave out bonds that are over about a tenth longer. A charged defect's values depend on where its electrons go, and have the Fermi level tied to the valence band's top unless they name the conduction band. Where a strain splits either edge, dipoles and slopes take its mean, while the series takes the highest valence state and the lowest conduction one. Under biaxial strain the crystal is a film on the named plane with a free face, and under uniaxial stress a bar along the named direction with free sides, both by linear elasticity. Slopes are for the printed orientation under each equivalent plane or direction. The series takes at each sign the one that lowers the energy most, as if the defect could turn. Each charge is oriented and turned by itself, so the difference of two charges' printed slopes needn't be a level's.", "notes": [], "host_crystal": {"space_group": "Fd-3m", "a_b_c_Å": {"HSE06": [5.439, 5.439, 5.439], "DD-r²SCAN": [5.438, 5.438, 5.438], "r²SCAN": [5.444, 5.444, 5.444]}, "volume_per_atom_Å3": {"HSE06": 20.11, "DD-r²SCAN": 20.1, "r²SCAN": 20.17}, "bulk_modulus_GPa": {"HSE06": 98, "DD-r²SCAN": 99, "r²SCAN": 97}, "elastic_constants_in_HSE06_GPa": {"C11": 169, "C12": 63, "C44": 81}, "band_gap_eV": {"HSE06": 1.14, "DD-r²SCAN": 1.13, "r²SCAN": 0.77}, "gap_under_pressure_meV_per_GPa": {"HSE06": -17.8, "DD-r²SCAN": -17.0, "r²SCAN": -17.7, "G₀W₀": -15.4}, "dipole_to_add_per_unit_charge_for_the_conduction_band_in_HSE06_eV": [-1.7, -1.7, -1.7, 0.0, 0.0, 0.0]}, "states": [{"charge": 1, "net_spin_μB": 0, "structure_in_HSE06": {"point_group_within_0.04_Å": "3m", "in_words": "One Bi has 3 Si at 2.62 Å, and lies 0.25 Å from a site of Si, which in the perfect crystal has 4 neighbours at a mean 2.35 Å. One S lies between the sites, with 3 Si at 2.29 Å. A site of Si, which in the perfect crystal has 4 neighbours at a mean 2.35 Å, is empty, with 1 Bi at 2.11 Å and 3 Si at 2.46 Å from its middle.", "nearest_atoms_Å": ["S -0.82 0.82 0.82", "Bi 1.02 -1.02 -1.02", "Si 1.14 1.66 1.66", "Si -1.66 1.66 -1.14", "Si -1.66 -1.14 1.66", "Si -0.24 -2.64 -2.64", "Si 2.64 0.24 -2.64", "Si 2.64 -2.64 0.24"]}, "Bader_charges_and_volumes_in_HSE06": "Bi -0.05 e and 32.2 Å³; S -1.37 e and 24.3 Å³", "elastic_dipole_eV": {"HSE06": [7.8, 7.8, 7.8, 4.2, -4.2, -4.2], "DD-r²SCAN": [8.3, 8.3, 8.3, 4.3, -4.3, -4.3], "r²SCAN": [8.2, 8.2, 8.2, 4.2, -4.2, -4.2]}, "relaxation_volume_Å3": {"HSE06": 12.7, "DD-r²SCAN": 13.4, "r²SCAN": 13.7}, "relaxation_volume_with_the_Fermi_level_at_the_conduction_band_Å3": {"HSE06": 9.9, "DD-r²SCAN": 10.7, "r²SCAN": 10.8}, "slopes_of_the_formation_energy": {"meV_per_%_of_biaxial_strain": {"(0 0 1), (0 1 0), (1 0 0)": {"HSE06": -98, "DD-r²SCAN": -105, "r²SCAN": -105}}, "meV_per_%_of_strain_under_uniaxial_stress": {"[1 1 0], [1 0 1], [0 1 -1]": {"HSE06": -2, "DD-r²SCAN": -3, "r²SCAN": -4}, "[1 -1 0], [1 0 -1], [0 1 1]": {"HSE06": -90, "DD-r²SCAN": -95, "r²SCAN": -94}}}}, {"charge": 0, "net_spin_μB": 1, "structure_in_HSE06": {"point_group_within_0.04_Å": "3m", "in_words": "One Bi has 3 Si at 2.62 Å and 1 S at 3.11 Å, and lies 0.25 Å from a site of Si, which in the perfect crystal has 4 neighbours at a mean 2.35 Å. One S has 3 Si at 2.32 Å, and lies 1.00 Å from a site of Si, which in the perfect crystal has 4 neighbours at a mean 2.35 Å.", "nearest_atoms_Å": ["Bi -0.90 0.90 0.90", "S 0.90 -0.90 -0.90", "Si 1.79 1.05 -1.79", "Si 1.79 -1.79 1.05", "Si -1.05 -1.79 -1.79", "Si -2.52 -0.37 2.52", "Si -2.52 2.52 -0.37", "Si 0.37 2.52 2.52"]}, "Bader_charges_and_volumes_in_HSE06": "Bi +0.00 e and 31.8 Å³; S -1.30 e and 24.2 Å³", "elastic_dipole_eV": {"HSE06": [7.3, 7.3, 7.3, 2.9, -2.9, -2.9], "DD-r²SCAN": [7.8, 7.8, 7.8, 3.0, -3.0, -3.0], "r²SCAN": [7.7, 7.7, 7.7, 2.9, -2.9, -2.9]}, "relaxation_volume_Å3": {"HSE06": 11.9, "DD-r²SCAN": 12.6, "r²SCAN": 12.7}, "slopes_of_the_formation_energy": {"meV_per_%_of_biaxial_strain": {"(0 0 1), (0 1 0), (1 0 0)": {"HSE06": -91, "DD-r²SCAN": -99, "r²SCAN": -97}}, "meV_per_%_of_strain_under_uniaxial_stress": {"[1 1 0], [1 0 1], [0 1 -1]": {"HSE06": -12, "DD-r²SCAN": -14, "r²SCAN": -15}, "[1 -1 0], [1 0 -1], [0 1 1]": {"HSE06": -74, "DD-r²SCAN": -78, "r²SCAN": -77}}}}], "levels": [{"transition": "(+1/0)", "above_the_valence_band_eV": {"HSE06": 1.03, "DD-r²SCAN": 0.94, "r²SCAN": 0.68}, "growth_of_its_distance_from_the_valence_band_meV_per_GPa": {"HSE06": -5, "DD-r²SCAN": -5, "r²SCAN": -6}, "growth_of_its_distance_from_the_conduction_band_meV_per_GPa": {"HSE06": -12, "DD-r²SCAN": -12, "r²SCAN": -12}}], "agreement_of_the_methods": "Each of the defect's volumes and slopes has 3 methods. Of the 10 that aren't close to zero, they agree on every sign, and their range is a median 7% of the largest size. They agree on the order of the charges' volumes.", "series_in_HSE06": {"hydrostatic_pressure": {"volume_change_%": [-1.5, 0.0, 1.5], "pressure_GPa": [1.52, 0.0, -1.42], "band_gap_eV": [1.109, 1.136, 1.162], "charge_+1": {"change_in_formation_energy_meV": [117, 0, -118], "the_same_at_the_conduction_band_meV": [90, 0, -92], "mean_distance_from_Bi_to_its_3_nearest_Si_Å": [2.613, 2.622, 2.631], "mean_distance_from_S_to_its_3_nearest_Si_Å": [2.282, 2.293, 2.305]}, "charge_0": {"change_in_formation_energy_meV": [108, 0, -110], "mean_distance_from_Bi_to_its_3_nearest_Si_Å": [2.615, 2.624, 2.634], "mean_distance_from_S_to_its_3_nearest_Si_Å": [2.309, 2.322, 2.336]}, "(+1/0)_above_the_valence_band_eV": [1.021, 1.031, 1.038]}, "biaxial_strain_on_(0 0 1)_unless_another_is_named": {"strain_%": [-2.0, -1.0, 0.0, 1.0, 2.0], "stress_GPa": [-3.92, -1.9, 0.0, 1.8, 3.49], "volume_change_per_unit_strain": 1.26, "band_gap_eV": [0.89, 1.015, 1.136, 0.965, 0.799], "rise_of_the_valence_top_beyond_its_mean_slope_meV": [97, 46, 0, 86, 169], "what_spin–orbit_coupling_would_add_to_that_rise_meV": [0, 0, 0, -14, -16], "charge_+1": {"change_in_formation_energy_meV": [260, 136, 0, -20, -57], "the_same_at_the_conduction_band_meV": [14, 15, 0, -191, -394], "mean_distance_from_Bi_to_its_3_nearest_Si_Å": [2.607, 2.614, 2.622, 2.63, 2.639], "mean_distance_from_S_to_its_3_nearest_Si_Å": [2.275, 2.284, 2.293, 2.303, 2.313]}, "charge_0": {"change_in_formation_energy_meV": [63, 54, 0, -123, -285], "mean_distance_from_Bi_to_its_3_nearest_Si_Å": [2.617, 2.62, 2.624, 2.633, 2.642], "mean_distance_from_S_to_its_3_nearest_Si_Å": [2.316, 2.315, 2.322, 2.33, 2.337]}, "(+1/0)_above_the_valence_band_eV": [0.834, 0.948, 1.031, 0.928, 0.802], "notes": ["At +2%, (+1/0) lies in the conduction band, so the charge 0 isn't stable in the gap there, though the supercell holds it."]}, "uniaxial_stress_along_[1 1 0]_unless_another_is_named": {"strain_%": [-1.0, 0.0, 1.0], "stress_GPa": [-1.76, 0.0, 1.7], "volume_change_per_unit_strain": 0.59, "band_gap_eV": [1.027, 1.136, 1.048], "rise_of_the_valence_top_beyond_its_mean_slope_meV": [74, 0, 40], "what_spin–orbit_coupling_would_add_to_that_rise_meV": [-13, 0, -5], "charge_+1": {"direction": ["[1 1 0]", null, "[1 -1 0]"], "change_in_formation_energy_meV": [72, 0, -56], "the_same_at_the_conduction_band_meV": [-37, 0, -144], "mean_distance_from_Bi_to_its_3_nearest_Si_Å": [2.617, 2.622, 2.624], "mean_distance_from_S_to_its_3_nearest_Si_Å": [2.286, 2.293, 2.294]}, "charge_0": {"direction": ["[1 1 0]", null, "[1 -1 0]"], "change_in_formation_energy_meV": [-9, 0, -81], "mean_distance_from_Bi_to_its_3_nearest_Si_Å": [2.62, 2.624, 2.627], "mean_distance_from_S_to_its_3_nearest_Si_Å": [2.315, 2.322, 2.324]}, "(+1/0)_above_the_valence_band_eV": [0.95, 1.031, 1.005]}}, "run_times": ["HSE06 relaxation and search for lower states of the perfect supercell, in the DFT code (256 atoms): 30 s on one H200.", "HSE06 relaxation and search for lower states, in the DFT code, 2 runs (256 atoms): 43 to 53 s each on one H100.", "HSE06 relaxations and searches for lower states under strain of the perfect supercell, in the DFT code, 2 runs (256 atoms): 59 to 105 s each on one H100.", "HSE06 relaxations and searches for lower states under strain of the perfect supercell, in the DFT code, 2 runs (256 atoms): 61 to 65 s each on one H200.", "HSE06 relaxations and searches for lower states under strain, in the DFT code, 2 runs (256 atoms): 275 to 297 s each on one H100.", "DD-r²SCAN relaxation and search for lower states of the perfect supercell, in the DFT code (256 atoms): 47 s on one H200.", "DD-r²SCAN relaxation and search for lower states, in the DFT code, 2 runs (256 atoms): 53 to 81 s each on one H100.", "r²SCAN relaxation and search for lower states of the perfect supercell, in the DFT code (256 atoms): 158 s on 16 vCPUs (AMD EPYC).", "r²SCAN relaxation and search for lower states, in the DFT code, 2 runs (256 atoms): 270 to 656 s each on 16 vCPUs (AMD EPYC 9755)."]}